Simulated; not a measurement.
{"material": "Cm ScAl₃N₄(010) [wurtzite (11-20)] on Pca2₁ HfO₂(210)", "family": "junctions of semiconductors and insulators", "design": {"substrate": "HfO2 Pca2_1", "film": "ScAl3N4", "fit": 1}, "method": "One abrupt interface between two stoichiometric slabs in vacuum, at 0 K, with the film strained to the substrate. Indices are on the axes of each space group's standard setting. Each crystal was relaxed beforehand in r²SCAN+rVV10 in VASP. The learned potential PET-MAD ranked its faces and endings, and with D3 chose the arrangement, and but for magnetic metals and some other magnets set the film's thinning and inner displacements and each slab's far face, which DFT holds as they are. r²SCAN+rVV10 in our DFT code (PAW, 480 eV, dipole correction) relaxed up to 6 Å on each side of the interface, and the same atoms of each slab alone, for up to three pairs of endings. The values are those of the pair with the highest work of separation less the cost of its two cuts, which is the potential's less what the bare slabs gain in DFT. Band edges are those of the unstrained bulk crystals in HSE06, plus any spin–orbit shift from r²SCAN in VASP, lined up by the atoms' potentials in each slab's middle, and followed to the interface along any field there.", "check_against_measurements": {"summary": "The valence offsets were compared with published measurements on 103 pairs, whatever face was measured, and the conduction offsets on 40, many of them derived from measured gaps. They were 0.91 and 0.93 eV off (root mean square). Half of the valence offsets were within 0.38 eV, but 19 missed by over 1 eV, and the worst by 3.9 eV. Sorted afterwards, those with a face that is said to be made neutral by a partly filled plane, or with a warning of a field, did no better than predicting no change, and those with a gap of over 6 eV were about 1.2 eV off. The work and the dipole are unchecked. About a fifth of the library was added after this comparison: most of its magnets, ordered alloys and semimetals, every crystal of over 24 atoms, and those with Pr, Nd or a noble gas.", "properties": {"valence offset": {"bar": "missed, with a mean error in a change of 0.92 eV, against a bar of 0.35 and 1.76 for predicting no change", "least_change_taken_as_resolved": "0.95 eV"}, "conduction offset": {"bar": "missed, with a mean error in a change of 0.70 eV, against a bar of 0.35 and 1.42 for predicting no change", "least_change_taken_as_resolved": "0.95 eV"}}}, "known_limit": "Our DFT code often warns that a k-mesh, which is shifted off Γ, lacks the crystal's symmetry. For 107 bulk crystals with that warning, the HSE06 gaps were within 0.1 eV of VASP's. Its effect on the slabs is untested.", "warnings": ["ScAl₃N₄ is a small ordered cell, which stands for a crystal whose mixed atoms are usually disordered. Its gap and band edges may differ from a random one's by a few tenths of an eV.", "Nothing tests how far the two crystals would react in time, or whether this interface could be grown. Other faces, endings or oxygen contents can give very different values."], "caution": "Some of these results are doubtful; see the notes after them.", "substrate": {"formula": "HfO2", "space_group": "Pca2_1", "lattice_lengths_A": [5.223, 5.015, 5.037], "face": "(210)", "cells_in_the_ending": 1, "outer_planes_before_relaxing": "HfO, HfO at 0.3 Å, O₃ at 0.7 Å, O₂ at 1.1 Å", "on_the_relaxed_bare_face": "each element's outermost atom lies at a depth of 0.0 Å for O and 0.7 Å for Hf", "hse06_gap_eV": 6.04, "r2scan_rvv10_gap_without_spin_orbit_coupling_eV": 4.95, "spin_orbit_coupling_included": true, "bare_ionisation_energy_eV": 7.77, "bare_electron_affinity_eV": 1.73}, "film": {"formula": "ScAl3N4", "space_group": "Cm", "lattice_lengths_A": [11.554, 3.202, 5.592], "face": "(010)", "cells_in_the_ending": 1, "outer_planes_before_relaxing": "ScAl₃N₄, ScAl₃N₄ at 1.6 Å", "on_the_relaxed_bare_face": "each element's outermost atom lies at a depth of 0.0 Å for Sc, 0.1 Å for N and 0.5 Å for Al", "note": "The lattice lengths are the unstrained crystal's, and the bare levels the strained film's.", "hse06_gap_eV": 5.04, "r2scan_rvv10_gap_without_spin_orbit_coupling_eV": 4.23, "spin_orbit_coupling_included": false, "bare_ionisation_energy_eV": 6.04, "bare_electron_affinity_eV": 1.0}, "fit": "2 cells of ScAl₃N₄(010) on 2 of HfO₂(210), with [101] along [001], in 113.9 Å² and 384 atoms; the film is strained by +1.1% and −0.4% in the plane and −0.1% along its normal", "values": {"valence_offset_eV": 1.6, "conduction_offset_eV": 0.6, "work_of_separation_J_per_m2": 2.02, "shortest_distance_across_A": 1.81, "interface_dipole_eV": -0.13, "alignment": "staggered (type II), with the lower conduction edge in HfO₂ and the higher valence edge in ScAl₃N₄"}, "standard_errors": {}, "definitions": {"valence_offset_eV": "The film's valence edge less the substrate's.", "conduction_offset_eV": "The film's conduction edge less the substrate's.", "work_of_separation_J_per_m2": "The energy to part the interface into two relaxed slabs, with the film still strained.", "shortest_distance_across_A": "The shortest distance between an atom of the substrate and one of the film.", "interface_dipole_eV": "How far joining raises the film's levels against the substrate's, from where a common vacuum level puts them."}, "search": ["the learned potential PET-MAD, with D3's dispersion, relaxed 32 placings, and has a work of separation of 2.10 J/m² for this one", "HfO₂ ends, before relaxing and in one cell of its face, in HfO, HfO at 0.3 Å, O₃ at 0.7 Å, O₂ at 1.1 Å", "ScAl₃N₄ ends, before relaxing and in one cell of its face, in ScAl₃N₄, ScAl₃N₄ at 1.6 Å", "ScAl₃N₄'s indices are on its ordered cell's axes, and its (010) is the (11-20) face of its parent wurtzite"], "other_endings": [], "bonding": "shortest distance across 1.81 Å (Al–O, the film's atom first); contacts within 1.17 times their covalent radii and 0.7 Å of both atoms' shortest: Al–O 4.4 per nm² at 1.81–1.90 Å, N–Hf 6.1 per nm² at 2.08–2.83 Å, Sc–O 2.6 per nm² at 2.14–2.26 Å, Al–Hf 0.9 per nm² at 2.77 Å", "structure": {"cell_A": [[10.074, 0.0, 0.0], [0.0, 11.308, 0.0], [0.0, 0.0, 50.4]], "symbols": "O Hf Hf O O O O O O Hf Hf O O Hf Hf O O O O O O Hf Hf O O Hf Hf O O O O O O Hf Hf O O Hf Hf O O O O O O Hf Hf O O Hf Hf O O O O O O Hf Hf O O Hf Hf O O O O O O Hf Hf O O Hf Hf O O O O O O Hf Hf O O Hf Hf O O O O O O Hf Hf O O Hf Hf O O O O O O Hf Hf O O Hf Hf O O O O O O Hf Hf O O Hf Hf O O O O O O Hf Hf O O Hf Hf O O O O O O Hf Hf O O Hf Hf O O O O O O Hf Hf O O Hf Hf O O O O O O Hf Hf O O Hf Hf O O O O O O Hf Hf O O Hf Hf O O O O O O Hf Hf O Sc Al Al Al N N N N Sc Al Al Al N N N N Sc Al Al Al N N N N Sc Al Al Al N N N N Sc Al Al Al N N N N Sc Al Al Al N N N N Sc Al Al Al N N N N Sc Al Al Al N N N N Sc Al Al Al N N N N Sc Al Al Al N N N N Sc Al Al Al N N N N Sc Al Al Al N N N N Sc Al Al Al N N N N Sc Al Al Al N N N N Sc Al Al Al N N N N Sc Al Al Al N N N N Sc Al Al Al N N N N Sc Al Al Al N N N N Sc Al Al Al N N N N Sc Al Al Al N N N N Sc Al Al Al N N N N Sc Al Al Al N N N N Sc Al Al Al N N N N Sc Al Al Al N N N N", "substrate_atoms": 192, "positions_from_the_learned_potential_A": [[0.89, 6.33, 6.57], [2.06, 5.0, 7.4], [0.14, 10.59, 7.24], [1.14, 0.82, 6.57], [1.35, 8.99, 7.35], [3.92, 8.88, 7.51], [0.92, 3.38, 7.54], [3.43, 3.36, 7.62], [3.42, 0.03, 7.93], [2.26, 1.74, 7.96], [0.12, 7.4, 8.08], [3.45, 6.15, 8.28], [0.9, 10.84, 9.05], [2.62, 9.5, 8.95], [9.87, 3.63, 9.23], [0.98, 5.5, 9.09], [1.15, 2.04, 9.66], [3.68, 1.97, 9.86], [1.32, 8.01, 9.78], [3.85, 7.97, 9.97], [3.19, 4.41, 10.28], [2.59, 6.34, 10.31], [10.02, 0.49, 10.63], [3.27, 10.61, 10.58], [0.64, 3.85, 11.3], [2.44, 2.75, 11.37], [0.01, 8.21, 11.65], [0.72, 10.09, 11.66], [1.26, 6.49, 11.97], [3.78, 6.42, 12.11], [1.26, 1.2, 12.15], [3.78, 1.12, 12.29], [3.21, 8.82, 12.57], [2.52, 10.73, 12.6], [0.0, 4.92, 12.9], [3.21, 3.81, 12.91], [0.69, 8.25, 13.67], [2.52, 7.14, 13.68], [0.0, 1.33, 13.98], [0.69, 3.24, 14.0], [1.26, 10.94, 14.28], [3.78, 10.86, 14.42], [1.26, 5.64, 14.47], [3.78, 5.57, 14.61], [3.21, 1.96, 14.89], [2.52, 3.87, 14.91], [0.0, 9.37, 15.22], [3.21, 8.26, 15.22], [0.69, 1.39, 15.98], [2.52, 0.28, 15.99], [0.0, 5.78, 16.29], [0.69, 7.69, 16.32], [1.26, 4.08, 16.6], [3.78, 4.0, 16.74], [1.26, 10.09, 16.79], [3.78, 10.02, 16.93], [3.21, 6.41, 17.21], [2.52, 8.32, 17.23], [0.0, 2.51, 17.53], [3.21, 1.4, 17.54], [0.69, 5.84, 18.3], [2.52, 4.73, 18.31], [0.0, 10.23, 18.61], [0.69, 0.83, 18.63], [1.26, 8.53, 18.91], [3.78, 8.45, 19.06], [1.26, 3.23, 19.1], [3.78, 3.2, 19.25], [3.23, 10.87, 19.56], [2.53, 1.46, 19.54], [0.04, 6.99, 19.82], [3.2, 5.82, 19.91], [0.72, 10.31, 20.64], [2.52, 9.22, 20.66], [0.04, 3.32, 20.94], [0.67, 5.27, 20.96], [1.31, 1.67, 21.29], [3.81, 1.63, 21.29], [1.25, 7.69, 21.42], [3.78, 7.66, 21.54], [3.44, 4.07, 22.06], [2.43, 5.98, 21.84], [0.05, 0.07, 22.27], [3.32, 10.15, 22.29], [0.83, 3.56, 22.94], [2.58, 2.34, 22.99], [9.8, 8.0, 23.2], [0.84, 9.71, 23.31], [0.86, 6.42, 23.84], [3.51, 6.22, 23.51], [1.26, 0.9, 23.85], [3.76, 0.85, 23.67], [3.51, 8.79, 24.72], [2.56, 10.62, 24.31], [9.62, 4.7, 23.98], [3.24, 3.42, 24.62], [5.93, 6.33, 6.57], [7.1, 5.0, 7.4], [5.17, 10.59, 7.24], [6.18, 0.82, 6.57], [6.39, 8.99, 7.35], [8.96, 8.88, 7.51], [5.96, 3.38, 7.54], [8.46, 3.36, 7.62], [8.46, 0.03, 7.93], [7.3, 1.74, 7.96], [5.16, 7.4, 8.08], [8.48, 6.15, 8.28], [5.94, 10.84, 9.05], [7.66, 9.5, 8.95], [4.83, 3.63, 9.23], [6.02, 5.5, 9.09], [6.19, 2.04, 9.66], [8.72, 1.97, 9.86], [6.36, 8.01, 9.78], [8.88, 7.97, 9.97], [8.23, 4.41, 10.28], [7.63, 6.34, 10.31], [4.98, 0.49, 10.63], [8.3, 10.61, 10.58], [5.68, 3.85, 11.3], [7.48, 2.75, 11.37], [5.05, 8.21, 11.65], [5.76, 10.09, 11.66], [6.3, 6.49, 11.97], [8.82, 6.42, 12.11], [6.3, 1.2, 12.15], [8.82, 1.12, 12.29], [8.25, 8.82, 12.57], [7.56, 10.73, 12.6], [5.04, 4.92, 12.9], [8.25, 3.81, 12.91], [5.73, 8.25, 13.67], [7.56, 7.14, 13.68], [5.04, 1.33, 13.98], [5.73, 3.24, 14.0], [6.3, 10.94, 14.28], [8.82, 10.86, 14.42], [6.3, 5.64, 14.47], [8.82, 5.57, 14.61], [8.25, 1.96, 14.89], [7.56, 3.87, 14.91], [5.04, 9.37, 15.22], [8.25, 8.26, 15.22], [5.73, 1.39, 15.98], [7.56, 0.28, 15.99], [5.04, 5.78, 16.29], [5.73, 7.69, 16.32], [6.3, 4.08, 16.6], [8.82, 4.0, 16.74], [6.3, 10.09, 16.79], [8.82, 10.02, 16.93], [8.25, 6.41, 17.21], [7.56, 8.32, 17.23], [5.04, 2.51, 17.53], [8.25, 1.4, 17.54], [5.73, 5.84, 18.3], [7.56, 4.73, 18.31], [5.04, 10.23, 18.61], [5.73, 0.83, 18.63], [6.3, 8.53, 18.91], [8.82, 8.45, 19.06], [6.3, 3.23, 19.1], [8.81, 3.15, 19.29], [8.28, 10.86, 19.59], [7.56, 1.44, 19.56], [5.02, 6.97, 19.85], [8.31, 5.79, 19.86], [5.76, 10.32, 20.6], [7.52, 9.19, 20.61], [5.08, 3.31, 20.9], [5.73, 5.26, 20.97], [6.35, 1.68, 21.26], [8.85, 1.59, 21.42], [6.3, 7.61, 21.43], [8.82, 7.65, 21.43], [8.48, 4.05, 22.13], [7.55, 5.94, 21.71], [5.02, 0.12, 22.22], [8.4, 10.02, 22.3], [5.95, 3.52, 22.9], [7.61, 2.23, 23.06], [4.75, 7.93, 23.38], [5.83, 9.64, 23.15], [5.83, 6.51, 24.4], [8.45, 6.28, 23.45], [6.34, 0.78, 23.72], [8.85, 0.63, 23.85], [8.64, 8.8, 24.74], [7.42, 10.37, 24.15], [4.75, 4.67, 23.98], [8.33, 3.25, 24.71], [6.23, 8.72, 43.83], [3.96, 6.95, 43.25], [1.4, 8.43, 43.38], [8.9, 7.03, 43.34], [5.73, 6.79, 43.54], [3.2, 8.58, 43.47], [0.57, 6.88, 43.75], [8.17, 8.66, 43.47], [1.2, 0.14, 42.16], [8.84, 9.59, 42.02], [6.35, 0.18, 42.06], [3.81, 9.63, 42.02], [0.68, 9.45, 42.02], [8.31, 0.16, 42.01], [5.67, 9.74, 42.14], [3.29, 0.16, 41.97], [6.28, 8.66, 40.49], [3.87, 6.74, 40.38], [1.31, 8.6, 40.42], [8.84, 6.79, 40.39], [5.78, 6.65, 40.42], [3.28, 8.62, 40.42], [0.65, 6.86, 40.49], [8.36, 8.66, 40.4], [1.26, 0.16, 38.84], [8.92, 9.55, 38.84], [6.35, 0.12, 38.84], [3.8, 9.6, 38.84], [0.76, 9.46, 38.84], [8.32, 0.12, 38.84], [5.67, 9.7, 38.84], [3.34, 0.16, 38.84], [6.3, 8.64, 37.24], [3.88, 6.72, 37.24], [1.31, 8.6, 37.24], [8.84, 6.77, 37.24], [5.79, 6.64, 37.24], [3.28, 8.6, 37.24], [0.63, 6.87, 37.24], [8.38, 8.64, 37.24], [1.26, 0.16, 35.64], [8.92, 9.55, 35.64], [6.35, 0.12, 35.64], [3.8, 9.6, 35.64], [0.76, 9.46, 35.64], [8.32, 0.12, 35.64], [5.67, 9.7, 35.64], [3.34, 0.16, 35.64], [6.3, 8.64, 34.04], [3.88, 6.72, 34.04], [1.31, 8.6, 34.04], [8.84, 6.77, 34.04], [5.79, 6.64, 34.04], [3.28, 8.6, 34.04], [0.63, 6.87, 34.04], [8.38, 8.64, 34.04], [1.26, 0.16, 32.44], [8.92, 9.55, 32.44], [6.35, 0.12, 32.44], [3.8, 9.6, 32.44], [0.76, 9.46, 32.44], [8.32, 0.12, 32.44], [5.67, 9.7, 32.44], [3.34, 0.16, 32.44], [6.29, 8.63, 30.84], [3.88, 6.73, 30.88], [1.34, 8.62, 30.85], [8.86, 6.77, 30.86], [5.79, 6.63, 30.85], [3.3, 8.61, 30.87], [0.66, 6.87, 30.81], [8.37, 8.63, 30.89], [1.21, 0.22, 29.03], [8.94, 9.54, 29.35], [6.31, 0.14, 29.36], [3.8, 9.61, 29.3], [0.77, 9.52, 29.29], [8.27, 0.12, 29.34], [5.69, 9.71, 29.21], [3.29, 0.15, 29.27], [6.38, 8.59, 27.63], [3.89, 6.71, 27.78], [1.4, 8.77, 27.63], [8.88, 6.73, 27.65], [5.78, 6.65, 27.67], [3.35, 8.58, 27.74], [0.67, 7.04, 27.5], [8.41, 8.57, 27.82], [0.16, 0.53, 25.64], [9.07, 9.46, 26.37], [6.37, 11.3, 26.56], [4.06, 9.53, 26.29], [0.77, 9.93, 26.25], [8.2, 11.27, 26.32], [5.91, 9.68, 25.95], [3.33, 11.22, 26.17], [6.23, 3.07, 43.83], [3.96, 1.29, 43.25], [1.4, 2.77, 43.38], [8.9, 1.37, 43.34], [5.73, 1.14, 43.54], [3.2, 2.93, 43.47], [0.57, 1.23, 43.75], [8.17, 3.01, 43.47], [1.2, 5.79, 42.16], [8.84, 3.93, 42.02], [6.35, 5.84, 42.06], [3.81, 3.98, 42.02], [0.68, 3.8, 42.02], [8.31, 5.82, 42.01], [5.67, 4.08, 42.14], [3.29, 5.81, 41.97], [6.28, 3.01, 40.49], [3.87, 1.08, 40.38], [1.31, 2.95, 40.42], [8.84, 1.14, 40.39], [5.78, 0.99, 40.42], [3.28, 2.97, 40.42], [0.65, 1.2, 40.49], [8.36, 3.0, 40.4], [1.26, 5.81, 38.84], [8.92, 3.9, 38.84], [6.35, 5.77, 38.84], [3.8, 3.94, 38.84], [0.76, 3.81, 38.84], [8.32, 5.78, 38.84], [5.67, 4.04, 38.84], [3.34, 5.82, 38.84], [6.3, 2.99, 37.24], [3.88, 1.07, 37.24], [1.31, 2.95, 37.24], [8.84, 1.12, 37.24], [5.79, 0.98, 37.24], [3.28, 2.95, 37.24], [0.63, 1.22, 37.24], [8.38, 2.99, 37.24], [1.26, 5.81, 35.64], [8.92, 3.9, 35.64], [6.35, 5.77, 35.64], [3.8, 3.94, 35.64], [0.76, 3.81, 35.64], [8.32, 5.78, 35.64], [5.67, 4.04, 35.64], [3.34, 5.82, 35.64], [6.3, 2.99, 34.04], [3.88, 1.07, 34.04], [1.31, 2.95, 34.04], [8.84, 1.12, 34.04], [5.79, 0.98, 34.04], [3.28, 2.95, 34.04], [0.63, 1.22, 34.04], [8.38, 2.99, 34.04], [1.26, 5.81, 32.44], [8.92, 3.9, 32.44], [6.35, 5.77, 32.44], [3.8, 3.94, 32.44], [0.76, 3.81, 32.44], [8.32, 5.78, 32.44], [5.67, 4.04, 32.44], [3.34, 5.82, 32.44], [6.27, 3.0, 30.81], [3.83, 1.08, 30.85], [1.3, 2.96, 30.82], [8.86, 1.12, 30.88], [5.74, 1.0, 30.9], [3.26, 2.95, 30.86], [0.66, 1.2, 30.77], [8.36, 2.98, 30.89], [1.26, 5.88, 29.13], [8.89, 3.92, 29.33], [6.36, 5.77, 29.25], [3.74, 3.95, 29.29], [0.71, 3.86, 29.23], [8.33, 5.78, 29.3], [5.62, 4.05, 29.19], [3.31, 5.81, 29.36], [6.14, 3.07, 27.5], [3.76, 1.0, 27.62], [1.19, 3.08, 27.54], [8.69, 1.16, 27.82], [5.69, 1.07, 27.8], [3.17, 2.87, 27.71], [0.44, 1.39, 27.46], [8.19, 2.97, 27.82], [1.44, 6.06, 25.87], [8.77, 3.96, 26.39], [6.39, 5.83, 26.07], [3.63, 3.95, 26.3], [0.54, 4.14, 26.03], [8.21, 5.69, 26.26], [5.5, 4.16, 25.86], [3.24, 5.7, 26.44]], "relaxed_positions_A": [[0.89, 6.33, 6.57], [2.06, 5.0, 7.4], [0.14, 10.59, 7.24], [1.14, 0.82, 6.57], [1.35, 8.99, 7.35], [3.92, 8.88, 7.51], [0.92, 3.38, 7.54], [3.43, 3.36, 7.62], [3.42, 0.03, 7.93], [2.26, 1.74, 7.96], [0.12, 7.4, 8.08], [3.45, 6.15, 8.28], [0.9, 10.84, 9.05], [2.62, 9.5, 8.95], [9.87, 3.63, 9.23], [0.98, 5.5, 9.09], [1.15, 2.04, 9.66], [3.68, 1.97, 9.86], [1.32, 8.01, 9.78], [3.85, 7.97, 9.97], [3.19, 4.41, 10.28], [2.59, 6.34, 10.31], [10.02, 0.49, 10.63], [3.27, 10.61, 10.58], [0.64, 3.85, 11.3], [2.44, 2.75, 11.37], [0.01, 8.21, 11.65], [0.72, 10.09, 11.66], [1.26, 6.49, 11.97], [3.78, 6.42, 12.11], [1.26, 1.2, 12.15], [3.78, 1.12, 12.29], [3.21, 8.82, 12.57], [2.52, 10.73, 12.6], [0.0, 4.92, 12.9], [3.21, 3.81, 12.91], [0.69, 8.25, 13.67], [2.52, 7.14, 13.68], [0.0, 1.33, 13.98], [0.69, 3.24, 14.0], [1.26, 10.94, 14.28], [3.78, 10.86, 14.42], [1.26, 5.64, 14.47], [3.78, 5.57, 14.61], [3.21, 1.96, 14.89], [2.52, 3.87, 14.91], [0.0, 9.37, 15.22], [3.21, 8.26, 15.22], [0.69, 1.39, 15.98], [2.52, 0.28, 15.99], [0.0, 5.78, 16.29], [0.69, 7.69, 16.32], [1.26, 4.08, 16.6], [3.78, 4.0, 16.74], [1.26, 10.09, 16.79], [3.78, 10.02, 16.93], [3.21, 6.41, 17.21], [2.52, 8.32, 17.23], [0.0, 2.51, 17.53], [3.21, 1.4, 17.54], [0.69, 5.84, 18.3], [2.52, 4.73, 18.31], [0.0, 10.23, 18.61], [0.69, 0.83, 18.63], [1.26, 8.53, 18.91], [3.78, 8.45, 19.06], [1.26, 3.23, 19.1], [3.78, 3.19, 19.24], [3.21, 10.86, 19.54], [2.53, 1.46, 19.55], [0.04, 6.99, 19.83], [3.18, 5.83, 19.9], [0.7, 10.3, 20.62], [2.52, 9.22, 20.67], [0.04, 3.31, 20.95], [0.65, 5.27, 20.96], [1.31, 1.66, 21.29], [3.82, 1.63, 21.28], [1.25, 7.69, 21.41], [3.77, 7.65, 21.53], [3.43, 4.06, 22.04], [2.43, 5.97, 21.85], [0.05, 0.06, 22.27], [3.32, 10.14, 22.28], [0.83, 3.55, 22.93], [2.58, 2.34, 23.01], [9.8, 8.0, 23.2], [0.84, 9.7, 23.29], [0.88, 6.42, 23.82], [3.5, 6.22, 23.5], [1.26, 0.9, 23.85], [3.76, 0.84, 23.67], [3.52, 8.79, 24.72], [2.56, 10.61, 24.36], [9.62, 4.69, 23.98], [3.24, 3.42, 24.61], [5.93, 6.33, 6.57], [7.1, 5.0, 7.4], [5.17, 10.59, 7.24], [6.18, 0.82, 6.57], [6.39, 8.99, 7.35], [8.96, 8.88, 7.51], [5.96, 3.38, 7.54], [8.46, 3.36, 7.62], [8.46, 0.03, 7.93], [7.3, 1.74, 7.96], [5.16, 7.4, 8.08], [8.48, 6.15, 8.28], [5.94, 10.84, 9.05], [7.66, 9.5, 8.95], [4.83, 3.63, 9.23], [6.02, 5.5, 9.09], [6.19, 2.04, 9.66], [8.72, 1.97, 9.86], [6.36, 8.01, 9.78], [8.88, 7.97, 9.97], [8.23, 4.41, 10.28], [7.63, 6.34, 10.31], [4.98, 0.49, 10.63], [8.3, 10.61, 10.58], [5.68, 3.85, 11.3], [7.48, 2.75, 11.37], [5.05, 8.21, 11.65], [5.76, 10.09, 11.66], [6.3, 6.49, 11.97], [8.82, 6.42, 12.11], [6.3, 1.2, 12.15], [8.82, 1.12, 12.29], [8.25, 8.82, 12.57], [7.56, 10.73, 12.6], [5.04, 4.92, 12.9], [8.25, 3.81, 12.91], [5.73, 8.25, 13.67], [7.56, 7.14, 13.68], [5.04, 1.33, 13.98], [5.73, 3.24, 14.0], [6.3, 10.94, 14.28], [8.82, 10.86, 14.42], [6.3, 5.64, 14.47], [8.82, 5.57, 14.61], [8.25, 1.96, 14.89], [7.56, 3.87, 14.91], [5.04, 9.37, 15.22], [8.25, 8.26, 15.22], [5.73, 1.39, 15.98], [7.56, 0.28, 15.99], [5.04, 5.78, 16.29], [5.73, 7.69, 16.32], [6.3, 4.08, 16.6], [8.82, 4.0, 16.74], [6.3, 10.09, 16.79], [8.82, 10.02, 16.93], [8.25, 6.41, 17.21], [7.56, 8.32, 17.23], [5.04, 2.51, 17.53], [8.25, 1.4, 17.54], [5.73, 5.84, 18.3], [7.56, 4.73, 18.31], [5.04, 10.23, 18.61], [5.73, 0.83, 18.63], [6.3, 8.53, 18.91], [8.82, 8.45, 19.06], [6.3, 3.23, 19.1], [8.81, 3.16, 19.29], [8.26, 10.86, 19.56], [7.57, 1.44, 19.57], [5.01, 6.97, 19.87], [8.29, 5.79, 19.85], [5.74, 10.31, 20.59], [7.52, 9.19, 20.62], [5.08, 3.31, 20.91], [5.71, 5.26, 20.99], [6.35, 1.67, 21.26], [8.85, 1.58, 21.41], [6.3, 7.62, 21.41], [8.82, 7.64, 21.43], [8.47, 4.04, 22.12], [7.54, 5.94, 21.72], [5.02, 0.11, 22.23], [8.4, 10.03, 22.28], [5.94, 3.51, 22.9], [7.62, 2.22, 23.06], [4.74, 7.92, 23.38], [5.83, 9.63, 23.13], [5.85, 6.5, 24.38], [8.46, 6.28, 23.44], [6.33, 0.77, 23.71], [8.85, 0.63, 23.84], [8.65, 8.8, 24.73], [7.41, 10.36, 24.17], [4.75, 4.67, 23.99], [8.34, 3.24, 24.71], [6.24, 8.72, 43.84], [3.98, 6.94, 43.25], [1.41, 8.42, 43.38], [8.91, 7.02, 43.35], [5.74, 6.79, 43.54], [3.22, 8.58, 43.47], [0.58, 6.88, 43.75], [8.18, 8.66, 43.47], [1.22, 0.14, 42.17], [8.85, 9.58, 42.03], [6.36, 0.18, 42.07], [3.82, 9.63, 42.02], [0.69, 9.45, 42.03], [8.33, 0.16, 42.01], [5.69, 9.73, 42.15], [3.3, 0.15, 41.97], [6.29, 8.66, 40.49], [3.88, 6.73, 40.38], [1.32, 8.6, 40.42], [8.85, 6.79, 40.4], [5.79, 6.64, 40.43], [3.29, 8.62, 40.42], [0.66, 6.85, 40.49], [8.37, 8.65, 40.4], [1.27, 0.16, 38.84], [8.93, 9.55, 38.84], [6.36, 0.11, 38.84], [3.81, 9.59, 38.84], [0.77, 9.46, 38.84], [8.33, 0.12, 38.84], [5.68, 9.69, 38.84], [3.36, 0.16, 38.84], [6.31, 8.64, 37.24], [3.9, 6.72, 37.24], [1.33, 8.6, 37.24], [8.85, 6.77, 37.24], [5.81, 6.63, 37.24], [3.29, 8.6, 37.24], [0.64, 6.87, 37.24], [8.39, 8.64, 37.24], [1.27, 0.16, 35.65], [8.93, 9.55, 35.65], [6.36, 0.11, 35.65], [3.81, 9.59, 35.64], [0.77, 9.46, 35.65], [8.33, 0.12, 35.64], [5.68, 9.69, 35.65], [3.36, 0.16, 35.65], [6.31, 8.64, 34.05], [3.9, 6.72, 34.05], [1.33, 8.6, 34.05], [8.85, 6.77, 34.05], [5.81, 6.63, 34.05], [3.29, 8.6, 34.05], [0.64, 6.87, 34.05], [8.39, 8.64, 34.05], [1.27, 0.16, 32.45], [8.93, 9.55, 32.45], [6.36, 0.11, 32.45], [3.81, 9.59, 32.45], [0.77, 9.46, 32.45], [8.33, 0.12, 32.45], [5.68, 9.69, 32.45], [3.36, 0.16, 32.45], [6.29, 8.63, 30.84], [3.89, 6.72, 30.88], [1.36, 8.62, 30.85], [8.87, 6.77, 30.87], [5.8, 6.63, 30.85], [3.32, 8.6, 30.87], [0.68, 6.87, 30.81], [8.37, 8.63, 30.89], [1.22, 0.22, 29.03], [8.96, 9.54, 29.34], [6.34, 0.14, 29.37], [3.82, 9.61, 29.3], [0.79, 9.51, 29.29], [8.3, 0.11, 29.34], [5.72, 9.71, 29.2], [3.29, 0.14, 29.27], [6.4, 8.58, 27.62], [3.9, 6.7, 27.77], [1.42, 8.78, 27.61], [8.9, 6.73, 27.64], [5.79, 6.64, 27.66], [3.37, 8.57, 27.74], [0.69, 7.04, 27.49], [8.42, 8.57, 27.8], [0.13, 0.55, 25.64], [9.09, 9.47, 26.35], [6.36, 11.3, 26.55], [4.08, 9.53, 26.29], [0.79, 9.94, 26.21], [8.2, 11.27, 26.31], [5.94, 9.67, 25.92], [3.38, 11.22, 26.17], [6.24, 3.06, 43.84], [3.98, 1.29, 43.25], [1.41, 2.77, 43.38], [8.91, 1.37, 43.35], [5.74, 1.13, 43.54], [3.22, 2.93, 43.47], [0.58, 1.23, 43.75], [8.18, 3.0, 43.47], [1.22, 5.79, 42.17], [8.85, 3.93, 42.03], [6.36, 5.83, 42.07], [3.82, 3.97, 42.02], [0.69, 3.79, 42.03], [8.33, 5.81, 42.01], [5.69, 4.08, 42.15], [3.3, 5.81, 41.97], [6.29, 3.01, 40.49], [3.88, 1.08, 40.38], [1.32, 2.94, 40.42], [8.85, 1.13, 40.4], [5.79, 0.99, 40.43], [3.29, 2.96, 40.42], [0.66, 1.2, 40.49], [8.37, 3.0, 40.4], [1.27, 5.81, 38.84], [8.93, 3.89, 38.84], [6.36, 5.77, 38.84], [3.81, 3.94, 38.84], [0.77, 3.81, 38.84], [8.33, 5.77, 38.84], [5.68, 4.04, 38.84], [3.36, 5.81, 38.84], [6.31, 2.98, 37.24], [3.9, 1.06, 37.24], [1.33, 2.94, 37.24], [8.85, 1.11, 37.24], [5.81, 0.98, 37.24], [3.29, 2.95, 37.24], [0.64, 1.21, 37.24], [8.39, 2.99, 37.24], [1.27, 5.81, 35.65], [8.93, 3.89, 35.65], [6.36, 5.77, 35.65], [3.81, 3.94, 35.64], [0.77, 3.81, 35.65], [8.33, 5.77, 35.64], [5.68, 4.04, 35.65], [3.36, 5.81, 35.65], [6.31, 2.98, 34.05], [3.9, 1.06, 34.05], [1.33, 2.94, 34.05], [8.85, 1.11, 34.05], [5.81, 0.98, 34.05], [3.29, 2.95, 34.05], [0.64, 1.21, 34.05], [8.39, 2.99, 34.05], [1.27, 5.81, 32.45], [8.93, 3.89, 32.45], [6.36, 5.77, 32.45], [3.81, 3.94, 32.45], [0.77, 3.81, 32.45], [8.33, 5.77, 32.45], [5.68, 4.04, 32.45], [3.36, 5.81, 32.45], [6.27, 3.0, 30.81], [3.84, 1.07, 30.85], [1.32, 2.96, 30.82], [8.88, 1.12, 30.89], [5.75, 1.0, 30.9], [3.28, 2.95, 30.86], [0.68, 1.2, 30.77], [8.36, 2.97, 30.89], [1.26, 5.88, 29.13], [8.9, 3.92, 29.33], [6.39, 5.77, 29.25], [3.75, 3.94, 29.29], [0.73, 3.85, 29.23], [8.36, 5.78, 29.29], [5.64, 4.05, 29.18], [3.32, 5.81, 29.35], [6.15, 3.07, 27.5], [3.78, 0.99, 27.63], [1.21, 3.08, 27.53], [8.7, 1.16, 27.82], [5.7, 1.06, 27.8], [3.18, 2.86, 27.71], [0.44, 1.39, 27.46], [8.19, 2.97, 27.82], [1.45, 6.07, 25.86], [8.79, 3.96, 26.39], [6.41, 5.83, 26.06], [3.64, 3.95, 26.3], [0.55, 4.12, 26.01], [8.23, 5.69, 26.24], [5.51, 4.16, 25.85], [3.25, 5.7, 26.42]], "largest_force_eV_per_A": 0.018}, "notes_on_the_results": {"warnings": ["The joined cell has rearranged, moving an atom of Sc in ScAl₃N₄ by 1.3 Å, and another search could end elsewhere."]}, "run_times": ["structure search with the learned potential PET-MAD and D3 (384 atoms): 1,094 s on 16 vCPUs (AMD EPYC).", "r²SCAN+rVV10 potentials and edges of a bulk crystal in our DFT code, 2 runs (8 to 12 atoms): 4 to 10 s each on 16 vCPUs (AMD EPYC, Intel Xeon).", "HSE06 band edges of a bulk crystal in our DFT code, 2 runs (8 to 12 atoms): 8 to 11 s each on 16 vCPUs (AMD EPYC).", "r²SCAN+rVV10 relaxation of a slab in our DFT code, 3 runs (192 to 384 atoms): 170 to 3,063 s each on 16 vCPUs (Intel Xeon).", "r²SCAN+rVV10 single point of a slab in our DFT code, 3 runs (192 to 384 atoms): 67 to 792 s each on 16 vCPUs (Intel Xeon)."]}